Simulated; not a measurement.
{"series": "Adsorption of N2O on NHx-ended nitrides", "what_changes": "the nitride", "about": "These values are gathered from the members' own records, and the series may have further members that aren't given here. A pair of members is compared in the methods that have both. The methods disagree on it if two put it in opposite orders, each by more than any stated margin, and it's otherwise too close to tell if one is within that margin. Signs are counted likewise. A percentage is null where the mean size is within the margin. Agreement between methods doesn't show that they're right.", "quantities": [{"quantity": "adsorption energy, in eV", "methods_and_checks": ["Plane-wave PAW DFT, with one adsorbate in a periodic slab's cell. A learned potential proposed the poses, r²SCAN+rVV10 relaxed the best, and the other functionals took its lowest structure, which they relaxed again on metals and left as it was elsewhere, so another form may be lower in them. Each value is for the lowest structure found in which the adsorbate stays whole, counted from the clean slab and the free adsorbate, and is negative for binding. A member that reacted in every start, or in effect in its lowest structure, is missing. Reactions weren't searched for and no barrier was calculated, so a member with no remark on a lower product may be only metastable too. Members can also differ in their cell, as each one's coverage shows, and unlike surfaces in their slab's thickness and in how fully they're ended."], "members": [{"member": "AlN(0001), with NH₂ on three in four of the top Al atoms and NH₃ on the rest", "note": "1.0 per nm²; no bond to the surface; its class is unchecked against measurements", "r²SCAN+rVV10": -0.22, "rev-vdW-DF2": -0.18, "RPBE-D3": -0.19, "HSE06-D3": -0.2, "ωB97M-V": -0.22}, {"member": "β-Si₃N₄(0001) with 6.0 NH₂ and 6.0 NH per nm²", "note": "0.7 per nm²; no bond to the surface; its class is unchecked against measurements", "r²SCAN+rVV10": -0.26, "rev-vdW-DF2": -0.2, "RPBE-D3": -0.23, "HSE06-D3": -0.24, "ωB97M-V": -0.27}, {"member": "TiN(111), with a full layer of NH in the places of the next N", "note": "1.1 per nm²; no bond to the surface; its class is unchecked against measurements", "r²SCAN+rVV10": -0.19, "rev-vdW-DF2": -0.16, "vdW-DF2": -0.19}, {"member": "GaN(0001), with NH₂ on three in four of the top Ga atoms and NH₃ on the rest", "note": "1.0 per nm²; no bond to the surface; its class is unchecked against measurements", "r²SCAN+rVV10": -0.22, "rev-vdW-DF2": -0.16, "RPBE-D3": -0.18, "HSE06-D3": -0.19, "ωB97M-V": -0.22}, {"member": "θ-TaN(0001), with a full layer of NH in the places of the next N", "note": "1.1 per nm²; no bond to the surface; the search also met a lower product of a reaction, at -3.15 eV in r²SCAN+rVV10; its class is unchecked against measurements", "r²SCAN+rVV10": -0.19, "rev-vdW-DF2": -0.16, "vdW-DF2": -0.19}], "agreement": {"margin": 0.05, "all methods": {"on_each_member's_sign": {"agree": 5, "disagree": 0}, "on_each_pair's_order": {"agree": 0, "disagree": 0, "too_close_to_tell": 10}}, "rev-vdW-DF2 against r²SCAN+rVV10": {"on_each_member's_sign": {"agree": 5, "disagree": 0}, "on_each_pair's_order": {"agree": 0, "disagree": 0, "too_close_to_tell": 10}, "mean_difference": 0.044, "mean_absolute_difference_as_percent_of_the_mean_size": 20.4, "mean_absolute_difference_in_changes_between_members_as_percent_of_their_mean_size": null}, "RPBE-D3 against r²SCAN+rVV10": {"on_each_member's_sign": {"agree": 3, "disagree": 0}, "on_each_pair's_order": {"agree": 0, "disagree": 0, "too_close_to_tell": 3}, "mean_difference": 0.0333, "mean_absolute_difference_as_percent_of_the_mean_size": 14.3, "mean_absolute_difference_in_changes_between_members_as_percent_of_their_mean_size": null}, "HSE06-D3 against r²SCAN+rVV10": {"on_each_member's_sign": {"agree": 3, "disagree": 0}, "on_each_pair's_order": {"agree": 0, "disagree": 0, "too_close_to_tell": 3}, "mean_difference": 0.0233, "mean_absolute_difference_as_percent_of_the_mean_size": 10.0, "mean_absolute_difference_in_changes_between_members_as_percent_of_their_mean_size": null}, "ωB97M-V against r²SCAN+rVV10": {"on_each_member's_sign": {"agree": 3, "disagree": 0}, "on_each_pair's_order": {"agree": 0, "disagree": 0, "too_close_to_tell": 3}, "mean_difference": -0.00333, "mean_absolute_difference_as_percent_of_the_mean_size": 1.4, "mean_absolute_difference_in_changes_between_members_as_percent_of_their_mean_size": null}, "vdW-DF2 against r²SCAN+rVV10": {"on_each_member's_sign": {"agree": 2, "disagree": 0}, "on_each_pair's_order": {"agree": 0, "disagree": 0, "too_close_to_tell": 1}, "mean_difference": 0.0, "mean_absolute_difference_as_percent_of_the_mean_size": 0.0, "mean_absolute_difference_in_changes_between_members_as_percent_of_their_mean_size": null}}}]}